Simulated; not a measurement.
{"material": "amorphous Si₈₉Ta₁₁ oxide", "family": "silicate, aluminate and oxynitride glasses", "design": {"Al": 0, "Mg": 0, "Sr": 0, "La": 0, "Y": 0, "Sc": 0, "Ta": 11, "Ti": 0, "nitrogen": 0}, "nominal_atomic_percent": {"Si": 29.13, "Ta": 3.6, "O": 67.27}, "method": "One small cell of this glass, which a learned potential quenched from the melt. r²SCAN in the DFT code relaxed the atoms without spin, in a cell whose volume the potential had set, and HSE06 was run on the result. A gap lies between a cell's highest filled and lowest empty levels at Γ, so tail and defect states count. The formation energy is from the elements' crystals and O₂ and N₂ molecules, with no correction. The quench is many orders of magnitude faster than any real melt's, and the glass has no hydrogen or pores, so a deposited film may be denser or lighter. This composition may crystallise or unmix when it is really melted.", "check_against_measurements": "None of these values has been checked against measurements.", "atoms_in_the_cell": {"O": 53, "Si": 24, "Ta": 2}, "shows_crystalline_order": false, "formation_energy_ev_per_atom": -2.934, "r2scan_gap_ev": 4.853, "hse06_gap_ev": 6.067, "relaxation": {"converged": true, "steps": 5, "energy_change_ev": -0.094, "largest_force_left_ev_per_angstrom": 0.016}, "structure_from_the_learned_potential": {"cubic_cell_side_angstrom": 10.695, "positions_angstrom": {"O": [[7.964, 6.051, 1.584], [1.856, 7.552, 7.329], [9.267, 9.87, 10.233], [0.858, 0.531, 9.925], [5.763, 6.154, 10.608], [5.713, 7.132, 4.565], [10.181, 5.005, 2.91], [3.179, 10.1, 9.719], [3.979, 3.794, 7.882], [7.969, 3.172, 7.776], [5.848, 4.778, 3.412], [1.514, 4.32, 0.49], [10.096, 4.3, 5.334], [4.417, 9.46, 3.987], [3.372, 3.184, 5.462], [2.84, 1.405, 8.177], [0.785, 9.112, 0.84], [9.974, 7.987, 8.607], [7.756, 1.597, 1.51], [1.835, 6.795, 1.792], [9.554, 2.504, 3.319], [9.373, 9.439, 6.252], [3.71, 5.025, 1.884], [3.962, 2.782, 3.029], [4.47, 8.309, 0.25], [3.112, 6.131, 10.324], [2.662, 0.811, 4.044], [10.289, 6.964, 5.846], [10.177, 5.783, 0.426], [5.62, 4.745, 5.941], [7.272, 1.483, 9.496], [5.779, 3.327, 1.29], [10.16, 7.56, 2.447], [6.61, 9.334, 5.691], [7.911, 5.75, 4.951], [1.343, 3.17, 3.825], [5.456, 0.009, 0.511], [4.652, 2.256, 9.945], [3.294, 10.279, 1.729], [1.758, 8.994, 3.313], [7.841, 4.936, 9.77], [10.211, 0.637, 1.515], [4.389, 7.156, 8.449], [7.631, 9.133, 8.177], [1.211, 10.008, 7.664], [7.772, 0.71, 6.908], [9.826, 3.122, 0.788], [4.129, 8.362, 6.252], [8.888, 5.508, 7.389], [3.325, 5.779, 6.333], [10.231, 4.057, 9.138], [7.899, 7.6, 10.236], [5.528, 1.784, 7.544]], "Si": [[4.84, 4.004, 2.408], [7.832, 9.799, 6.691], [4.208, 2.277, 8.4], [6.296, 5.616, 4.722], [7.367, 6.161, 0.04], [4.466, 6.951, 10.057], [2.798, 2.46, 4.107], [9.301, 5.652, 5.832], [10.497, 3.725, 3.864], [10.649, 4.272, 0.012], [0.982, 8.134, 2.13], [10.63, 10.381, 0.276], [3.036, 10.062, 3.321], [4.06, 9.856, 0.366], [2.019, 0.15, 8.83], [2.496, 5.547, 0.981], [3.428, 7.196, 7.13], [8.734, 4.393, 8.525], [7.126, 1.798, 7.898], [4.084, 4.35, 6.365], [9.31, 1.961, 1.794], [8.667, 8.668, 9.34], [9.575, 6.125, 1.909], [5.251, 8.597, 5.115]], "Ta": [[6.21, 1.718, 0.331], [0.174, 8.415, 7.051]]}}, "structure_relaxed_by_dft": {"cubic_cell_side_angstrom": 10.695, "positions_angstrom": {"O": [[7.981, 6.051, 1.586], [1.864, 7.552, 7.348], [9.305, 9.862, 10.211], [0.877, 0.55, 9.941], [5.796, 6.18, 10.602], [5.696, 7.119, 4.603], [10.203, 5.003, 2.892], [3.186, 10.128, 9.721], [3.967, 3.8, 7.886], [7.976, 3.154, 7.791], [5.84, 4.787, 3.403], [1.522, 4.332, 0.486], [10.08, 4.286, 5.318], [4.402, 9.447, 4.0], [3.354, 3.193, 5.461], [2.832, 1.41, 8.156], [0.793, 9.119, 0.851], [9.987, 7.988, 8.557], [7.784, 1.622, 1.452], [1.829, 6.81, 1.773], [9.56, 2.499, 3.304], [9.356, 9.436, 6.282], [3.69, 5.037, 1.923], [3.965, 2.771, 3.031], [4.464, 8.315, 0.261], [3.146, 6.114, 10.326], [2.661, 0.809, 4.055], [10.26, 6.947, 5.851], [10.181, 5.794, 0.418], [5.614, 4.715, 5.935], [7.214, 1.45, 9.481], [5.749, 3.341, 1.272], [10.16, 7.563, 2.454], [6.593, 9.331, 5.708], [7.898, 5.738, 4.954], [1.346, 3.174, 3.807], [5.426, 0.023, 0.563], [4.665, 2.226, 9.919], [3.258, 10.251, 1.739], [1.743, 8.987, 3.345], [7.856, 4.917, 9.784], [10.219, 0.631, 1.517], [4.4, 7.167, 8.46], [7.63, 9.153, 8.185], [1.195, 10.011, 7.692], [7.765, 0.716, 6.894], [9.871, 3.123, 0.787], [4.12, 8.37, 6.274], [8.867, 5.489, 7.386], [3.35, 5.789, 6.341], [10.24, 4.064, 9.137], [7.961, 7.577, 10.208], [5.52, 1.81, 7.512]], "Si": [[4.829, 4.005, 2.411], [7.818, 9.808, 6.692], [4.202, 2.276, 8.383], [6.283, 5.604, 4.73], [7.403, 6.156, 0.04], [4.482, 6.962, 10.063], [2.794, 2.463, 4.106], [9.289, 5.633, 5.829], [10.496, 3.718, 3.85], [10.661, 4.287, 0.004], [0.975, 8.14, 2.139], [10.651, 10.389, 0.276], [3.026, 10.059, 3.336], [4.039, 9.86, 0.376], [2.015, 0.162, 8.827], [2.496, 5.553, 0.982], [3.428, 7.198, 7.147], [8.743, 4.375, 8.532], [7.107, 1.795, 7.888], [4.075, 4.347, 6.368], [9.329, 1.965, 1.779], [8.684, 8.673, 9.316], [9.595, 6.128, 1.904], [5.238, 8.587, 5.132]], "Ta": [[6.186, 1.717, 0.341], [0.18, 8.423, 7.013]]}}, "run_times": ["a learned potential's quench at 7 K/ps in LAMMPS, 4 melts to a run, 4 runs (400 to 401 atoms): 3,723 to 3,883 s each on 4 vCPUs (AMD EPYC).", "a learned potential's quench of 6 small cells in LAMMPS (79 atoms): 171 s on 4 vCPUs (AMD EPYC).", "r²SCAN relaxation, 6 runs (79 to 83 atoms): 18 to 37 s each on 16 vCPUs (AMD EPYC, Intel Xeon).", "r²SCAN single point, 6 runs (79 to 83 atoms): 6 to 11 s each on 16 vCPUs (AMD EPYC, Intel Xeon).", "HSE06 single point, 6 runs (79 to 83 atoms): 13 to 21 s each on 16 vCPUs (AMD EPYC, Intel Xeon)."]}